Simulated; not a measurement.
{"property": "nucleation of a metal on a surface: a small cluster", "metal": "Ru", "atoms": 2, "substrate": "Si(100)-(2×1), with one Cl on each dimer atom", "series": ["Ru clusters on Si(100)-(2×1), with one Cl on each dimer atom, by the number of atoms", "Clusters of 2 atoms on Si(100)-(2×1), with one Cl on each dimer atom, by the metal", "Clusters of 2 Ru atoms, by the substrate"], "slab": "The slab was cut from the bulk crystal, with 7 atomic layers and an H-capped back. The lowest 2 layers and their H are held. Its cell has 80 atoms.", "method": "Plane-wave PAW DFT, with a dipole correction, a 2×2 k-mesh shifted off Γ and 0.03 eV of Gaussian smearing, from which the energies are extrapolated to none. r²SCAN+rVV10 (cutoff 510 eV) chose the structures. PBEsol (510 eV) and rev-vdW-DF2 (510 eV) relaxed those again wherever they give a value, with no wider search. All are on r²SCAN+rVV10's lattice. HSE06+D3(BJ) (510 eV) gives single points on r²SCAN+rVV10's structures. In the DFT code each final energy had a search for lower electronic states with collinear spins, which doesn't try every magnetic order. There is no spin–orbit, zero-point or thermal term, and no vibrations were calculated. The free atom is in each method's lowest state, which needn't be the real atom's.", "search": "The learned potentials PET-MAD-S v1.6.0 and PET-OMat-S v1.0.0 (with D3) and a third one relaxed 486 random, grown and altered starts, some of them as deep as the lone adatom, and any that split or came within 4.3 Å of its periodic image was dropped. r²SCAN+rVV10 at 450 eV on a 1×1 k-mesh shifted off Γ began to relax 18 of their low structures, and went on with 7, of which 2 had the full settings. A potential also chose some of the relaxations' steps, but every structure here ends on DFT's own forces (at most 0.06 eV/Å, or 0.08 in the other relaxed methods). The lone adatom was relaxed from a structure that another search had found.", "definitions": "On the learned potentials most of this metal's clusters break bonds of this surface, so flat and heaped ones aren't compared. The energies are of the lowest structure that was met by relaxing clusters onto the surface, and include any reaction, so the binding against free atoms is only a lower bound. A positive binding is a gain.", "known_errors": "This method missed our own marks against measurements. In r²SCAN+rVV10, dimers' binding on metals had a median error of 47% (0.09 eV; always guessing the measured median gives 34%), too strong in 6 of 14, with the right sign in 10 of 11 changes over 0.1 eV. Lone atoms' binding, nearly all on metals, had a median error of 26% (0.53 eV; always guessing the measured median gives 15%), too strong in 21 of 26, with the right sign in 48 of 62 changes over 0.1 eV. Whether the flat cluster of six is the lower gave the observed wetting in 50 of 59 pairs, and wrongly said 'wets' in 9 and 'does not wet' in 0, while guessing that metals alone are wetted gets 50. No nitride, silica or passivated face was among these. A search of twice the effort from another seed, on 5 random pairs of this sort, ended over 0.1 eV lower for 3 of 10 structures and as much higher for 1 (by at most 0.6 eV, or 4% of that one's binding against free atoms).", "doubts": ["Some of these results are doubtful; see the notes after them."], "energies_eV": {"binding per atom, against lone adatoms": {"r²SCAN+rVV10": 0.4, "PBEsol": 0.49, "rev-vdW-DF2": 0.57, "HSE06+D3(BJ)": 0.5}, "energy per atom over the bulk metal": {"r²SCAN+rVV10": 1.2, "PBEsol": 0.92, "rev-vdW-DF2": 1.25}, "binding per atom, against free atoms": {"r²SCAN+rVV10": 5.47, "PBEsol": 6.84, "rev-vdW-DF2": 5.91, "HSE06+D3(BJ)": 5.01}}, "agreement_on_the_sign": {"binding per atom, against lone adatoms": "all 4 methods agree"}, "structures_in_r²SCAN+rVV10": {"surface_cell_ang": [[10.87, 0.0], [0.0, 10.87]], "lowest": {"shape": "a line", "distances_between_neighbours_ang": [3.03], "each_atom's_nearest_in_the_slab_ang": ["Si 2.24, Si 2.47, Si 2.47, Si 2.56", "Si 2.26, Si 2.32, Si 2.32, Si 2.36, Si 2.58, Si 2.58"], "heights_over_the_clean_slab's_highest_atom_but_H_ang": [-3.13, -3.3], "slab_bonds_parted": {"Si–Si": 1}, "largest_move_of_a_slab_atom_but_H_ang": 1.34, "bader_charge_e": -1.95, "atoms'_Hirshfeld_moments_muB": [0.0, 0.0], "moment_of_the_cell_muB": 0.0, "highest_filled_and_lowest_empty_level_on_the_mesh_from_the_vacuum_eV": [-5.56, -5.23], "binding_within_the_cluster_lifted_off_and_frozen_eV": 1.29, "binding_of_that_frozen_cluster_to_the_slab_eV": 9.65, "distance_to_its_periodic_image_ang": 9.0, "atoms_from_its_middle_ang": ["Ru 1.07 -1.07 0.09", "Ru -1.07 1.07 -0.09"], "nearest_slab_atoms_ang": ["Si -0.05 0.05 1.66", "Si 1.06 1.96 0.04", "Si -1.96 -1.06 0.04", "Si -2.53 2.53 1.05", "Si -0.52 -2.35 -1.30", "Si 2.35 0.52 -1.30", "Si 2.63 -2.63 1.39", "Si -0.51 3.25 -1.34", "Si -3.25 0.51 -1.34", "Si 0.91 -3.66 0.09", "Si 3.66 -0.91 0.09", "Si 0.88 -0.88 -2.61", "Si -1.83 1.83 -2.69"]}}, "states_in_HSE06+D3(BJ)": {"lowest": {"moment_of_the_cell_muB": 0.0, "highest_filled_and_lowest_empty_level_on_the_mesh_from_the_vacuum_eV": [-5.83, -5.13]}, "clean slab": {"band_edges_from_the_vacuum_on_a_2x2_mesh_through_Gamma_eV": [-6.49, -4.8]}}, "lone_adatom": {"binding_against_the_free_atom_eV": {"r²SCAN+rVV10": 5.07, "PBEsol": 6.36, "rev-vdW-DF2": 5.34, "HSE06+D3(BJ)": 4.51}, "in_r²SCAN+rVV10": {"each_atom's_nearest_in_the_slab_ang": ["Si 2.31, Si 2.31, Si 2.37, Si 2.37, Si 2.64"], "heights_over_the_clean_slab's_highest_atom_but_H_ang": [-3.32], "slab_bonds_parted": {"Si–Si": 1}, "largest_move_of_a_slab_atom_but_H_ang": 0.51, "bader_charge_e": -0.96, "atoms'_Hirshfeld_moments_muB": [0.7], "moment_of_the_cell_muB": 2.0, "highest_filled_and_lowest_empty_level_on_the_mesh_from_the_vacuum_eV": [-5.35, -5.02]}}, "free_atom's_unpaired_electrons": {"r²SCAN+rVV10": 4.0, "PBEsol": 4.0, "rev-vdW-DF2": 4.0, "HSE06+D3(BJ)": 4.0}, "bulk_metal_cohesive_energy_eV": {"r²SCAN+rVV10": 6.67, "PBEsol": 7.77, "rev-vdW-DF2": 7.16}, "clean_slab_in_r²SCAN+rVV10": {"band_edges_from_the_vacuum_on_a_2x2_mesh_through_Gamma_eV": [-6.15, -4.9]}, "notes_on_the_results": {"doubts": ["The lone adatom lies 3.3 Å below the slab's highest atom but H, and so in the surface or a hollow of it.", "An atom of the lowest cluster lies 3.3 Å below the slab's highest atom but H, and so in the surface or a hollow of it.", "The cluster that the energies use lies wholly beneath the slab's top layer, so they say nothing of how the metal binds to this surface or wets it.", "On the learned potentials, bonds of the slab parted under 91% of the clusters of four that were let down on it. Such structures are many, so a lower one may well have been missed, for the lone adatom too."]}, "run_times": ["relaxations with a learned potential, and not DFT, 3 runs (81 to 82 atoms): 11 to 12 s each on one shared H100.", "search for a cluster's structures on the learned potential PET-MAD-S v1.6.0, 2 runs (81 to 82 atoms): 535 to 653 s each on 8 vCPUs (AMD EPYC, Intel Xeon).", "search for a cluster's structures on the learned potential PET-OMat-S v1.0.0, 2 runs (81 to 82 atoms): 318 to 1,001 s each on 8 vCPUs (AMD EPYC).", "r²SCAN+rVV10 points of a first look at a cluster, in the DFT code, 12 runs (81 to 82 atoms): 68 to 501 s each on 8 vCPUs (AMD EPYC, AMD EPYC 9755, Intel Xeon).", "r²SCAN+rVV10 points of a first look at a cluster (first steps chosen on PET-MAD-S v1.6.0, corrected to them), in the DFT code, 4 runs (81 to 82 atoms): 168 to 242 s each on 8 vCPUs (AMD EPYC, AMD EPYC 9755, Intel Xeon).", "r²SCAN+rVV10 points of a first look at a cluster (first steps chosen on PET-OMat-S v1.0.0, corrected to them), in the DFT code, 4 runs (81 to 82 atoms): 163 to 214 s each on 8 vCPUs (AMD EPYC, AMD EPYC 9755, Intel Xeon).", "r²SCAN+rVV10 points that relax a cluster, in the DFT code, 3 runs (82 atoms): 20 to 90 s each on 8 vCPUs (AMD EPYC 9755, Intel Xeon).", "r²SCAN+rVV10 points that relax a cluster (first steps chosen on PET-MAD-S v1.6.0, corrected to them), in the DFT code, 2 runs (82 atoms): 56 to 57 s each on 8 vCPUs (Intel Xeon).", "r²SCAN+rVV10 points that relax a cluster, with the search for lower states, in the DFT code, 2 runs (81 to 82 atoms): 327 to 378 s each on 16 vCPUs (AMD EPYC 9755, Intel Xeon).", "search for a cluster's structures at the lone adatom's depth, on the learned potential PET-MAD-S v1.6.0, 3 runs (82 atoms): 109 to 137 s each on 16 vCPUs (AMD EPYC).", "search for a cluster's structures at the lone adatom's depth, on the learned potential PET-OMat-S v1.0.0, 3 runs (82 atoms): 73 to 99 s each on 16 vCPUs (AMD EPYC).", "r²SCAN+rVV10 points that relax a cluster (first steps chosen on PET-OMat-S v1.0.0, corrected to them), in the DFT code, 2 runs (81 to 82 atoms): 66 to 302 s each on 8 vCPUs (AMD EPYC, AMD EPYC 9755).", "r²SCAN+rVV10 points that relax a cluster, with the search for lower states (first steps chosen on PET-MAD-S v1.6.0, corrected to them), in the DFT code (82 atoms): 361 s on 16 vCPUs (Intel Xeon).", "r²SCAN+rVV10 points of a first look at a cluster (first steps chosen on PET-MAD-S v1.6.0, corrected to them), in the DFT code, 3 runs (82 atoms): 25 to 54 s each on one H100.", "r²SCAN+rVV10 points of a first look at a cluster (first steps chosen on PET-OMat-S v1.0.0, corrected to them), in the DFT code, 2 runs (82 atoms): 31 to 41 s each on one H100.", "r²SCAN+rVV10 points that relax a cluster (first steps chosen on PET-OMat-S v1.0.0, corrected to them), in the DFT code (82 atoms): 22 s on one H100.", "PBEsol points that relax a cluster, with the search for lower states (first steps chosen on PET-MAD-S v1.6.0, corrected to them), in the DFT code (82 atoms): 173 s on 16 vCPUs (Intel Xeon).", "rev-vdW-DF2 points that relax a cluster, with the search for lower states (first steps chosen on PET-MAD-S v1.6.0, corrected to them), in the DFT code (82 atoms): 183 s on 16 vCPUs (Intel Xeon).", "HSE06+D3(BJ) single point of a cluster on its slab, with the search for lower states, in the DFT code, 2 runs (81 to 82 atoms): 37 to 44 s each on one H100.", "r²SCAN+rVV10 single points of a cluster lifted off its slab, with the search for lower states, in the DFT code (2 atoms): 252 s on 8 vCPUs (Intel Xeon).", "r²SCAN+rVV10 points that relax a cluster, with the search for lower states, in the DFT code, 2 runs (81 to 82 atoms): 21 to 33 s each on one H100.", "r²SCAN+rVV10 relaxation of a clean slab (80 atoms): 126 s on 16 vCPUs (Intel Xeon).", "test of whether clusters break a slab's bonds, on the learned potential PET-MAD-S v1.6.0 (84 atoms): 268 s on 4 vCPUs (AMD EPYC).", "test of whether clusters break a slab's bonds, on the learned potential PET-OMat-S v1.0.0 (84 atoms): 190 s on 4 vCPUs (AMD EPYC).", "drawing of a cluster's random starts, 5 runs (81 to 83 atoms): 2 to 4 s each on 4 vCPUs (AMD EPYC, Intel Xeon).", "r²SCAN+rVV10 points that relax a cluster, with the search for lower states (first steps chosen on PET-OMat-S v1.0.0, corrected to them), in the DFT code (81 atoms): 176 s on 16 vCPUs (AMD EPYC).", "PBEsol relaxation of a clean slab, 2 runs (80 atoms): 32 to 196 s each on 16 vCPUs (Intel Xeon, Intel Xeon 6975P-C).", "PBEsol points that relax a cluster, with the search for lower states (first steps chosen on PET-OMat-S v1.0.0, corrected to them), in the DFT code (81 atoms): 243 s on 16 vCPUs (AMD EPYC 9755).", "rev-vdW-DF2 relaxation of a clean slab, 2 runs (80 atoms): 44 to 143 s each on 16 vCPUs (AMD EPYC 9755, Intel Xeon).", "rev-vdW-DF2 points that relax a cluster, with the search for lower states (first steps chosen on PET-OMat-S v1.0.0, corrected to them), in the DFT code (81 atoms): 230 s on 16 vCPUs (Intel Xeon).", "HSE06+D3(BJ) single point of a cluster on its slab, with the search for lower states, in the DFT code (81 atoms): 908 s on 32 vCPUs (AMD EPYC 9755).", "PBEsol points that relax a cluster, with the search for lower states, in the DFT code (81 atoms): 32 s on one H100.", "rev-vdW-DF2 points that relax a cluster, with the search for lower states, in the DFT code (81 atoms): 23 s on one H100.", "r²SCAN+rVV10 single point of a clean slab, with the search for lower states, in the DFT code (80 atoms): 89 s on 16 vCPUs (Intel Xeon 6975P-C).", "r²SCAN+rVV10 states of a free atom in the DFT code (1 atoms): 43 s on 8 vCPUs (AMD EPYC).", "r²SCAN+rVV10 relaxation of a bulk metal in the DFT code (2 atoms): 17 s on 8 vCPUs (AMD EPYC).", "r²SCAN+rVV10 single point of a clean slab, for its band edges, in the DFT code (80 atoms): 20 s on 32 vCPUs (AMD EPYC).", "PBEsol single point of a clean slab, with the search for lower states, in the DFT code (80 atoms): 74 s on 16 vCPUs (Intel Xeon).", "PBEsol states of a free atom in the DFT code (1 atoms): 14 s on 8 vCPUs (AMD EPYC).", "PBEsol relaxation of a bulk metal in the DFT code (2 atoms): 10 s on 8 vCPUs (AMD EPYC).", "rev-vdW-DF2 single point of a clean slab, with the search for lower states, in the DFT code (80 atoms): 73 s on 16 vCPUs (AMD EPYC).", "rev-vdW-DF2 states of a free atom in the DFT code (1 atoms): 30 s on 8 vCPUs (AMD EPYC).", "rev-vdW-DF2 relaxation of a bulk metal in the DFT code (2 atoms): 11 s on 8 vCPUs (AMD EPYC).", "HSE06+D3(BJ) single point of a clean slab, with the search for lower states, in the DFT code (80 atoms): 301 s on 32 vCPUs (AMD EPYC).", "HSE06+D3(BJ) states of a free atom in the DFT code (1 atoms): 48 s on 8 vCPUs (AMD EPYC).", "HSE06+D3(BJ) single point of a clean slab, for its band edges, in the DFT code (80 atoms): 39 s on 32 vCPUs (AMD EPYC 9755)."]}